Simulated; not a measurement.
{"title": "O dissolved in θ-TaN, between its sites and at its vacancies", "series": ["Light impurities in θ-TaN, at N vacancies", "Light impurities in θ-TaN, at Ta vacancies", "Light impurities in θ-TaN, between the sites", "O in conducting nitrides, at vacancies", "O in conducting nitrides, between the sites"], "method": "Plane-wave PAW DFT in VASP 6.6.1, in a neutral periodic cell of the ideal crystal, of fixed size, with no spin–orbit coupling. The supercells have no spin, though PBEsol tested the guest's main structures for a moment. The learned potentials PET-OMat-S 1.0 and PET-MAD-S 1.6 proposed structures and shaped the optimiser's steps, and give none of the values. r²SCAN relaxed them with quicker settings: a coarse 2×2×2 k-mesh, a smearing of 0.2 eV, a cutoff of 400 eV, and softer PAW datasets, some with fewer semicore shells. Those also gave the guest's force constants, by central differences with the host held still. Its final energies are single points at 500 eV, with the recommended or harder datasets, on a 5×5×5 mesh in the coarse mesh's density (Harris's energy), extrapolated from a smearing of 0.1 eV to none. For those each structure was given any symmetry that it had within 0.1 Å, and stretched to those datasets' lattice, which was relaxed at 800 eV. r²SCAN+rVV10, PBEsol and RPBE gave single points at those structures on the coarse mesh, stretched to each one's own lattice (for r²SCAN+rVV10 only to first order, by the pressure), and take r²SCAN's correction for the mesh and its force constants. Each relaxed its own gases and elements.", "search": "Each potential relaxed the guest from starts all over the crystal and within 2.8 Å of each vacancy, and shook the lowest forms. Forms with a neighbour of another element in the vacancy, and the guest at that neighbour's site, were also sought. r²SCAN screened the unlike low ones by single points, and relaxed the likeliest. A lower form can be missed, and the guest meets no other defect or guest. Twenty random cases were searched again, harder and from another seed but with the same potentials. They gave no lower interstitial, and one trap that was 0.04 eV lower. ", "definitions": "A solution energy is that of putting one guest atom in the crystal, in the lowest form found, and is positive where that costs energy. It's static unless it has the zero-point energies, of the guest and the gas alone. At a vacancy the guest may take the empty site or lie beside it, and the removed atom joins its own pure element (N₂ gas; body-centred cubic Ta), so those energies are lower in a crystal that is poor in that element, and the sites are not for one equilibrium. A binding energy is that gained when an interstitial guest meets a vacancy that is already there. A solubility is the guests per host atom in equilibrium with 1 bar of each named gas, for an ideal gas and guests that don't meet. Above about −2 it only says how far the guest's activity must fall for the solution to be dilute, and any compound that the guest forms with the host would cap it. Values at a temperature count the guest's own harmonic vibrations and its equivalent places, but not the host's vibrations, expansion, melting or changes of phase, which can be worth a decade or two. A relaxation volume is the defect's swelling of the crystal at a fixed shape: the rise in the cell's pressure times its volume, over the bulk modulus for an even scaling of the perfect crystal. A free crystal's can differ much where the crystal is anisotropic or its atoms shift under pressure, and a small one even in sign. The strain energy is roughly what the even swelling would release, and hasn't been taken off.", "known_errors": "We found no sound measurement for this sort of guest and host, so these values are unchecked. In tests, a still finer mesh moved solution and binding energies by up to 0.07 eV (6%) in eight cases, harder datasets at 600 eV by up to 0.04 eV (1%) in six, and a self-consistent density moved five solution energies by up to 0.03 eV (1%). Seventeen metals' vacancies were within 3% of a second program's. The fine mesh's own correction can be 0.6 eV (20 to 60%), so the other methods, which borrow it, aren't wholly independent. The cell's size wasn't tested. Relaxation volumes come from the coarse mesh, and were up to 12% off for five interstitials, and probably about 20% for copper's vacancy, though one doubtful test gave 50%.", "host": {"name": "θ-TaN", "structure": "WC type", "space_group": "P-6m2 (187)", "r²SCAN lattice constants, Å": [2.94, 2.94, 2.888], "r²SCAN bulk modulus, under a uniform stretch with no relaxation, GPa": 361, "supercell": "128 sites, about 12 Å or more from their images", "formation energy, eV per atom": {"r²SCAN": -1.31, "r²SCAN+rVV10": -1.39, "PBEsol": -1.33, "RPBE": -0.95}, "r²SCAN mean Bader charges, e": {"Ta": 1.62, "N": -1.62}}, "forms": {"as an interstitial": {"solution energy, eV": {"from O₂ gas": {"static": {"r²SCAN": 0.11, "r²SCAN+rVV10": 0.04, "PBEsol": 0.33, "RPBE": 0.59}, "with zero-point energies": {"r²SCAN": 0.2, "r²SCAN+rVV10": 0.13, "PBEsol": 0.42, "RPBE": 0.68}}, "from H₂O, leaving H₂": {"static": {"r²SCAN": 2.6, "r²SCAN+rVV10": 2.53, "PBEsol": 2.97, "RPBE": 2.95}, "with zero-point energies": {"r²SCAN": 2.43, "r²SCAN+rVV10": 2.36, "PBEsol": 2.8, "RPBE": 2.8}}}, "agreement": "r²SCAN, r²SCAN+rVV10, PBEsol and RPBE put the static solution energy from O₂ gas from 0.04 to 0.59 eV, a spread of 500% of r²SCAN's value.", "log₁₀ of the solubility in this form": {"under O₂": {"100 °C": {"r²SCAN": -7.6, "r²SCAN+rVV10": -6.7, "PBEsol": -10.6, "RPBE": -14.1}, "400 °C": {"r²SCAN": -6.6, "r²SCAN+rVV10": -6.1, "PBEsol": -8.3, "RPBE": -10.2}, "800 °C": {"r²SCAN": -6.1, "r²SCAN+rVV10": -5.8, "PBEsol": -7.2, "RPBE": -8.4}}, "under H₂O and H₂": {"100 °C": {"r²SCAN": -35.9, "r²SCAN+rVV10": -35.0, "PBEsol": -40.9, "RPBE": -40.9}, "400 °C": {"r²SCAN": -21.1, "r²SCAN+rVV10": -20.7, "PBEsol": -23.9, "RPBE": -23.9}, "800 °C": {"r²SCAN": -14.2, "r²SCAN+rVV10": -13.9, "PBEsol": -16.0, "RPBE": -15.9}}}, "r²SCAN's lowest form": {"form": "The guest lies 1.7 Å from the nearest site, which is one of Ta.", "guest's nearest atoms' distances, Å": {"Ta": [1.86, 1.86, 1.86], "N": [2.36, 2.36, 2.36, 2.36, 2.36, 2.36]}, "guest's Bader charge, e": -1.15, "guest's Bader volume, Å³": 7.2, "quanta of the guest's vibrations, meV": [50, 114, 114], "relaxation volume, Å³": 10.1, "strain energy of the fixed cell, eV": 0.08, "atoms around the guest (x y z from it, Å)": "Ta -1.61 -0.93 0.00; Ta 0.00 1.86 0.00; Ta 1.61 -0.93 0.00; N 1.56 0.90 -1.52; N 1.56 0.90 1.52; N 0.00 -1.80 -1.52; N 0.00 -1.80 1.52; N -1.56 0.90 -1.52; N -1.56 0.90 1.52; Ta -1.47 -0.85 -2.89; Ta -1.47 -0.85 2.89; Ta 0.00 1.70 -2.89; Ta 0.00 1.70 2.89; Ta 1.47 -0.85 -2.89; Ta 1.47 -0.85 2.89; Ta 0.00 -3.40 0.00; Ta -2.95 1.70 0.00; Ta 2.95 1.70 0.00"}}, "at the N vacancy": {"lone vacancy's formation energy, eV": {"r²SCAN": 5.13, "r²SCAN+rVV10": 5.33, "PBEsol": 5.05, "RPBE": 4.19}, "solution energy, with the making of the vacancy, eV": {"from O₂ gas": {"static": {"r²SCAN": -0.7, "r²SCAN+rVV10": -0.67, "PBEsol": -0.54, "RPBE": -0.59}, "with zero-point energies": {"r²SCAN": -0.67, "r²SCAN+rVV10": -0.64, "PBEsol": -0.51, "RPBE": -0.55}}, "from H₂O, leaving H₂": {"static": {"r²SCAN": 1.79, "r²SCAN+rVV10": 1.81, "PBEsol": 2.09, "RPBE": 1.78}, "with zero-point energies": {"r²SCAN": 1.57, "r²SCAN+rVV10": 1.59, "PBEsol": 1.88, "RPBE": 1.57}}}, "binding energy, eV": {"static": {"r²SCAN": 5.93, "r²SCAN+rVV10": 6.05, "PBEsol": 5.92, "RPBE": 5.36}, "with zero-point energies": {"r²SCAN": 5.99, "r²SCAN+rVV10": 6.1, "PBEsol": 5.97, "RPBE": 5.41}}, "agreement": "r²SCAN, r²SCAN+rVV10, PBEsol and RPBE put the static binding energy from 5.36 to 6.05 eV, a spread of 12% of r²SCAN's value.", "log₁₀ of the vacancies per host atom that would trap half of the guests": {"100 °C": {"r²SCAN": -81.3, "r²SCAN+rVV10": -82.8, "PBEsol": -81.0, "RPBE": -73.5}, "400 °C": {"r²SCAN": -45.4, "r²SCAN+rVV10": -46.2, "PBEsol": -45.2, "RPBE": -41.1}, "800 °C": {"r²SCAN": -28.7, "r²SCAN+rVV10": -29.3, "PBEsol": -28.7, "RPBE": -26.0}}, "in r²SCAN": {"form": "The guest is on a site of N, 0.0 Å from its centre.", "guest's nearest atoms' distances, Å": {"Ta": [2.26, 2.26, 2.26, 2.26, 2.26, 2.26], "N": [2.89, 2.89, 2.93, 2.93, 2.93, 2.93, 2.93, 2.93]}, "guest's Bader charge, e": -1.32, "guest's Bader volume, Å³": 9.2, "quanta of the guest's vibrations, meV": [56, 58, 58], "relaxation volume, Å³": 0.3, "strain energy of the fixed cell, eV": 0.0, "atoms around the guest (x y z from it, Å)": "Ta 1.49 0.86 1.46; Ta 1.49 0.86 -1.46; Ta -1.49 0.86 1.46; Ta -1.49 0.86 -1.46; Ta 0.00 -1.72 1.46; Ta 0.00 -1.72 -1.46; N 0.00 0.00 -2.89; N 0.00 0.00 2.89; N 1.46 -2.54 0.00; N -1.47 2.53 0.00; N -1.46 -2.54 0.00; N -2.93 0.00 0.00; N 1.47 2.53 0.00; N 2.93 0.00 0.00"}}, "at the Ta vacancy": {"lone vacancy's formation energy, eV": {"r²SCAN": 3.66, "r²SCAN+rVV10": 3.87, "PBEsol": 3.71, "RPBE": 3.04}, "solution energy, with the making of the vacancy, eV": {"from O₂ gas": {"static": {"r²SCAN": 2.68, "r²SCAN+rVV10": 2.78, "PBEsol": 2.82, "RPBE": 2.47}, "with zero-point energies": {"r²SCAN": 2.75, "r²SCAN+rVV10": 2.85, "PBEsol": 2.88, "RPBE": 2.53}}, "from H₂O, leaving H₂": {"static": {"r²SCAN": 5.17, "r²SCAN+rVV10": 5.27, "PBEsol": 5.45, "RPBE": 4.83}, "with zero-point energies": {"r²SCAN": 4.98, "r²SCAN+rVV10": 5.08, "PBEsol": 5.27, "RPBE": 4.65}}}, "binding energy, eV": {"static": {"r²SCAN": 1.08, "r²SCAN+rVV10": 1.13, "PBEsol": 1.22, "RPBE": 1.16}, "with zero-point energies": {"r²SCAN": 1.11, "r²SCAN+rVV10": 1.16, "PBEsol": 1.25, "RPBE": 1.18}}, "agreement": "r²SCAN, r²SCAN+rVV10, PBEsol and RPBE put the static binding energy from 1.08 to 1.22 eV, a spread of 13% of r²SCAN's value.", "log₁₀ of the vacancies per host atom that would trap half of the guests": {"100 °C": {"r²SCAN": -15.8, "r²SCAN+rVV10": -16.4, "PBEsol": -17.7, "RPBE": -16.8}, "400 °C": {"r²SCAN": -9.1, "r²SCAN+rVV10": -9.5, "PBEsol": -10.2, "RPBE": -9.7}, "800 °C": {"r²SCAN": -6.1, "r²SCAN+rVV10": -6.3, "PBEsol": -6.8, "RPBE": -6.5}}, "in r²SCAN": {"form": "The guest lies 1.37 Å from the nearest site, which is one of Ta. Site with no atom of its own within 0.7 Å: Ta (1.4 Å from the guest).", "guest's nearest atoms' distances, Å": {"Ta": [1.87, 1.87], "N": [2.34, 2.34, 2.34, 2.34]}, "guest's Bader charge, e": -1.07, "guest's Bader volume, Å³": 9.4, "quanta of the guest's vibrations, meV": [53, 76, 98], "relaxation volume, Å³": 2.6, "strain energy of the fixed cell, eV": 0.01, "atoms around the guest (x y z from it, Å)": "Ta 1.50 -1.12 0.00; Ta -1.50 -1.12 0.00; N -1.65 0.50 -1.57; N -1.65 0.50 1.57; N 1.65 0.50 -1.57; N 1.65 0.50 1.57; N 0.00 -2.07 -1.50; N 0.00 -2.07 1.50; Ta 0.00 1.37 -2.76; Ta 0.00 1.37 2.76; Ta -2.92 1.32 0.00; Ta 2.92 1.32 0.00; Ta 1.49 -1.17 -2.89; Ta 1.49 -1.17 2.89; Ta -1.49 -1.17 -2.89; Ta -1.49 -1.17 2.89; N 0.00 3.17 -1.48; N 0.00 3.17 1.48"}}}, "run_times": ["a perfect crystal, relaxed in r²SCAN in VASP, 3 runs (1 to 2 atoms): 60 to 240 s each on 32 vCPUs (AMD EPYC, Intel Xeon).", "a perfect crystal, relaxed in PBEsol in VASP, 2 runs (1 to 2 atoms): 65 to 66 s each on 32 vCPUs (AMD EPYC, Intel Xeon).", "a perfect crystal, relaxed in RPBE in VASP, 2 runs (1 to 2 atoms): 53 to 106 s each on 32 vCPUs (AMD EPYC).", "a perfect crystal, relaxed in r²SCAN+rVV10 in VASP, 2 runs (1 to 2 atoms): 73 to 127 s each on 32 vCPUs (AMD EPYC).", "a reference gas, relaxed in r²SCAN in VASP, with its vibrations, 4 runs (2 to 3 atoms): 197 to 478 s each on 16 vCPUs (AMD EPYC).", "a reference gas, relaxed in PBEsol in VASP, with its vibrations, 4 runs (2 to 3 atoms): 131 to 297 s each on 16 vCPUs (AMD EPYC, Intel Xeon).", "a reference gas, relaxed in RPBE in VASP, with its vibrations, 4 runs (2 to 3 atoms): 90 to 297 s each on 16 vCPUs (AMD EPYC, Intel Xeon).", "a reference gas, relaxed in r²SCAN+rVV10 in VASP, with its vibrations, 4 runs (2 to 3 atoms): 550 to 1,448 s each on 16 vCPUs (AMD EPYC).", "single points in r²SCAN and r²SCAN+rVV10 in VASP, with Bader charges by critic2, and r²SCAN's levels on the fine mesh, 8 runs (127 to 129 atoms): 1,807 to 8,519 s each on 32 vCPUs (AMD EPYC, Intel Xeon).", "a PBEsol single point in VASP, on the coarse mesh, 8 runs (127 to 129 atoms): 561 to 885 s each on 16 vCPUs (AMD EPYC, Intel Xeon).", "a RPBE single point in VASP, on the coarse mesh, 8 runs (127 to 129 atoms): 676 to 1,302 s each on 16 vCPUs (AMD EPYC, Intel Xeon).", "a search for forms and paths with the learned potential PET-OMat-S 1.0, which only proposes structures (129 atoms): 2,140 s on 8 vCPUs (AMD EPYC).", "a search for forms and paths with the learned potential PET-MAD-S 1.6, which only proposes structures (129 atoms): 1,601 s on 8 vCPUs (AMD EPYC).", "the choice of the next runs, with any further paths from the learned potential PET-OMat-S 1.0, 6 runs: 2 to 3 s each on 4 vCPUs (AMD EPYC, Intel Xeon).", "a r²SCAN single point in VASP, to screen a proposed structure, 37 runs (127 to 129 atoms): 480 to 1,382 s each on 16 vCPUs (AMD EPYC, Intel Xeon).", "a r²SCAN relaxation in VASP, with the guest's force constants, 3 runs (128 to 129 atoms): 1,763 to 3,704 s each on 32 vCPUs (AMD EPYC).", "a r²SCAN search for a saddle in VASP, with the guest's force constants and a descent to its ends, 3 runs (129 atoms): 2,429 to 8,968 s each on 32 vCPUs (AMD EPYC, Intel Xeon).", "a r²SCAN search for a saddle in VASP, from an elastic band, with the guest's force constants and a descent to its ends (129 atoms): 10,746 s on 32 vCPUs (AMD EPYC).", "PBEsol single points in VASP, with and without spin, 4 runs (128 to 129 atoms): 1,464 to 1,978 s each on 16 vCPUs (AMD EPYC).", "a search for single sites' forms with the learned potential PET-MAD-S 1.6, which only proposes structures, 2 runs (127 atoms): 613 to 728 s each on 4 vCPUs (AMD EPYC).", "a search for single sites' forms with the learned potential PET-OMat-S 1.0, which only proposes structures, 2 runs (127 atoms): 407 to 592 s each on 4 vCPUs (AMD EPYC).", "a r²SCAN relaxation in VASP, 2 runs (127 atoms): 755 to 1,007 s each on 32 vCPUs (AMD EPYC, Intel Xeon).", "a search for the guest's forms at a vacancy with the learned potential PET-OMat-S 1.0, which only proposes structures, 4 runs (128 atoms): 132 to 191 s each on 8 vCPUs (AMD EPYC).", "a search for the guest's forms at a vacancy with the learned potential PET-MAD-S 1.6, which only proposes structures, 2 runs (128 atoms): 218 to 369 s each on 8 vCPUs (AMD EPYC)."]}